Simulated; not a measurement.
{"property": "nucleation of a metal on a surface: a small cluster, flat against heaped", "metal": "Ru", "atoms": 6, "substrate": "TiN(111), with a full layer of O in the places of the next N", "series": ["Ru clusters on TiN(111), with a full layer of O in the places of the next N, by the number of atoms", "Clusters of 6 atoms on TiN(111), with a full layer of O in the places of the next N, by the metal", "Clusters of 6 Ru atoms, by the substrate"], "slab": "The slab was cut from the bulk crystal, with 7 atomic layers, of which 4 are Ti. The lowest 3 are held at the bulk's places. A held layer of O covers its back. Its cell has 108 atoms. The full, ordered layer is an idealised ending.", "method": "Plane-wave PAW DFT, with a dipole correction, a 3×3 k-mesh and 0.15 eV of Gaussian smearing, from which the energies are extrapolated to none. r²SCAN+rVV10 (cutoff 570 eV) chose the structures. RPBE (510 eV) and PBEsol (510 eV) relaxed those again wherever they give a value, with no wider search. All are on r²SCAN+rVV10's lattice. In the DFT code each final energy had a search for lower electronic states with collinear spins, which doesn't try every magnetic order. There is no spin–orbit, zero-point or thermal term, and no vibrations were calculated. The free atom is in each method's lowest state, which needn't be the real atom's.", "search": "The learned potentials PET-MAD-S v1.6.0 and PET-OMat-S v1.0.0 (with D3) and a third one relaxed 490 random, grown and altered starts, and any that split or came within 4.3 Å of its periodic image was dropped. r²SCAN+rVV10 at 450 eV on a 2×2 k-mesh shifted off Γ began to relax 22 of their low structures, and went on with 5, of which 2 had the full settings. A potential also chose some of the relaxations' steps, but every structure here ends on DFT's own forces (at most 0.06 eV/Å, or 0.08 in the other relaxed methods).", "definitions": "A cluster is heaped if an atom sits on top of others, or stands over 1.2 Å above one and clearly further from the slab, so an upright one counts. Any other is called flat, and can be tilted, puckered or even three-dimensional. Either may be a saddle. One under which a bond of the slab has parted counts apart, as reacted. Reactions, alloying and defects weren't searched for. But for their difference, the energies are of the lower of flat and heaped, and a positive binding is a gain.", "known_errors": "This method missed our own marks against measurements. In r²SCAN+rVV10, dimers' binding on metals had a median error of 47% (0.09 eV; always guessing the measured median gives 34%), too strong in 6 of 14, with the right sign in 10 of 11 changes over 0.1 eV. Lone atoms' binding, nearly all on metals, had a median error of 26% (0.53 eV; always guessing the measured median gives 15%), too strong in 21 of 26, with the right sign in 48 of 62 changes over 0.1 eV. Whether the flat cluster of six is the lower gave the observed wetting in 50 of 59 pairs, and wrongly said 'wets' in 9 and 'does not wet' in 0, while guessing that metals alone are wetted gets 50. No nitride, silica or passivated face was among these. A search of twice the effort from another seed, on 25 random pairs of this sort, ended over 0.1 eV lower for 8 of 129 structures and as much higher for 1 (by at most 1.2 eV, or 11% of that one's binding against free atoms). It found 6 forms that the first hadn't, and missed 3. With a denser mesh (and a metal one layer thicker) or a wider sheet, the binding per atom of 12 clusters of four against free atoms moved by at most 0.09 eV (2%). Heaped less flat moved by at most 0.11 eV (10% of its mean size), but for one case whose new search missed the lowest heap, by 2.0 eV.", "doubts": ["Some of these results are doubtful; see the notes after them."], "energies_eV": {"heaped less flat, for the whole cluster (positive if flat is lower)": {"r²SCAN+rVV10": -2.16, "RPBE": -2.99, "PBEsol": -2.62}, "binding per atom, against lone adatoms": {"r²SCAN+rVV10": 1.2, "RPBE": 1.63, "PBEsol": 1.4}, "binding of the last atom, against a lone adatom": {"r²SCAN+rVV10": 2.51, "RPBE": 3.19, "PBEsol": 3.07}, "energy per atom over the bulk metal": {"r²SCAN+rVV10": 2.58, "RPBE": 2.24, "PBEsol": 2.65}, "binding per atom, against free atoms": {"r²SCAN+rVV10": 4.09, "RPBE": 3.74, "PBEsol": 5.11}, "binding against two clusters, of 4 and 2 atoms": {"r²SCAN+rVV10": 4.61, "RPBE": 5.25, "PBEsol": 5.19}, "binding against two clusters, of 3 and 3 atoms": {"r²SCAN+rVV10": 4.97, "RPBE": 5.28, "PBEsol": 7.38}}, "agreement_on_the_sign": {"heaped less flat, for the whole cluster (positive if flat is lower)": "all 3 methods agree", "binding per atom, against lone adatoms": "all 3 methods agree"}, "structures_in_r²SCAN+rVV10": {"surface_cell_ang": [[10.35, 0.0], [-5.17, 8.96]], "flat": {"shape": "planar", "raised_atoms": 0, "distances_between_neighbours_ang": [2.21, 2.25, 2.27, 2.35, 2.4, 2.41, 2.42, 2.9, 3.09], "each_atom's_nearest_in_the_slab_ang": ["O 2.07", "O 1.96", "O 2.06", "O 2.05", "O 2.04", "O 2.10"], "heights_over_the_clean_slab's_highest_atom_but_H_ang": [1.98, 1.9, 2.1, 1.9, 2.07, 2.13], "largest_move_of_a_slab_atom_but_H_ang": 0.18, "bader_charge_e": 1.97, "atoms'_Hirshfeld_moments_muB": [-0.3, 0.0, 2.1, -1.3, -1.7, 2.0], "moment_of_the_cell_muB": 0.9, "work_function_eV": 4.48, "binding_within_the_cluster_lifted_off_and_frozen_eV": 16.78, "binding_of_that_frozen_cluster_to_the_slab_eV": 5.59, "distance_to_its_periodic_image_ang": 5.9, "atoms_from_its_middle_ang": ["Ru -0.03 -1.51 -0.03", "Ru 0.02 0.91 -0.11", "Ru 2.24 -0.94 0.09", "Ru -2.17 1.22 -0.11", "Ru -2.26 -1.17 0.05", "Ru 2.21 1.48 0.12"], "nearest_slab_atoms_ang": ["O 0.02 0.62 -2.04", "O -2.70 -1.03 -1.94", "O -2.68 2.14 -1.87", "O 2.59 -0.97 -1.94", "O -0.03 -2.44 -1.87", "O 2.55 2.05 -1.88", "Ti -1.82 0.56 -2.92", "Ti 0.84 -0.96 -3.04", "O -0.04 3.55 -2.00", "Ti 0.84 2.11 -3.05", "Ti -1.76 -2.47 -3.01"]}, "heaped": {"shape": "three-dimensional", "raised_atoms": 2, "distances_between_neighbours_ang": [2.23, 2.24, 2.3, 2.3, 2.33, 2.37, 2.39, 2.41, 2.41, 3.23, 3.24, 3.25, 3.27, 3.3], "each_atom's_nearest_in_the_slab_ang": ["O 2.10", "O 4.17", "O 2.12", "O 2.06", "O 2.07", "O 4.18"], "heights_over_the_clean_slab's_highest_atom_but_H_ang": [2.0, 4.05, 2.03, 2.07, 2.06, 4.06], "largest_move_of_a_slab_atom_but_H_ang": 0.16, "bader_charge_e": 1.57, "atoms'_Hirshfeld_moments_muB": [-0.2, 0.9, 0.1, 0.8, -0.7, -1.0], "moment_of_the_cell_muB": -0.1, "work_function_eV": 3.72, "binding_within_the_cluster_lifted_off_and_frozen_eV": 19.08, "binding_of_that_frozen_cluster_to_the_slab_eV": 5.47, "distance_to_its_periodic_image_ang": 7.0, "atoms_from_its_middle_ang": ["Ru -0.87 -1.41 -0.71", "Ru -1.13 -0.21 1.33", "Ru 0.88 1.41 -0.68", "Ru -1.31 0.96 -0.64", "Ru 1.31 -0.96 -0.65", "Ru 1.13 0.21 1.35"], "nearest_slab_atoms_ang": ["O -1.45 0.82 -2.69", "O 1.29 -0.76 -2.71", "O -1.40 -2.25 -2.56", "O 1.22 2.28 -2.58", "Ti -0.53 -0.73 -3.69", "Ti 2.09 0.78 -3.70"]}}, "lone_adatom": {"binding_against_the_free_atom_eV": {"r²SCAN+rVV10": 2.89, "RPBE": 2.11, "PBEsol": 3.71}, "in_r²SCAN+rVV10": {"each_atom's_nearest_in_the_slab_ang": ["O 2.10, O 2.10, O 2.10"], "heights_over_the_clean_slab's_highest_atom_but_H_ang": [1.04], "largest_move_of_a_slab_atom_but_H_ang": 0.18, "bader_charge_e": 0.64, "atoms'_Hirshfeld_moments_muB": [2.0], "moment_of_the_cell_muB": 2.1, "work_function_eV": 4.65}}, "free_atom's_unpaired_electrons": {"r²SCAN+rVV10": 4.0, "RPBE": 4.0, "PBEsol": 4.0}, "bulk_metal_cohesive_energy_eV": {"r²SCAN+rVV10": 6.67, "RPBE": 5.98, "PBEsol": 7.77}, "clean_slab_in_r²SCAN+rVV10": {"work_function_eV": 5.64}, "other_runs": "Those of the lone adatom, the clean slab and the other references are in this pair's record of two atoms, and each smaller cluster's in its own.", "notes_on_the_results": {"doubts": ["With 2 Ru a reacted structure lies lower in r²SCAN+rVV10, so the intact ones that the energies use are only metastable."]}, "run_times": ["relaxations with a learned potential, and not DFT, 5 runs (114 atoms): 1 to 22 s each on one shared H100.", "search for a cluster's structures on the learned potential PET-MAD-S v1.6.0 (114 atoms): 577 s on 8 vCPUs (AMD EPYC).", "search for a cluster's structures on the learned potential PET-OMat-S v1.0.0 (114 atoms): 632 s on 8 vCPUs (AMD EPYC).", "r²SCAN+rVV10 points of a first look at a cluster, in the DFT code, 8 runs (114 atoms): 155 to 450 s each on 16 vCPUs (AMD EPYC).", "r²SCAN+rVV10 points of a first look at a cluster (first steps chosen on PET-OMat-S v1.0.0, corrected to them), in the DFT code, 8 runs (114 atoms): 156 to 363 s each on 16 vCPUs (AMD EPYC).", "r²SCAN+rVV10 points of a first look at a cluster (first steps chosen on PET-MAD-S v1.6.0, corrected to them), in the DFT code, 6 runs (114 atoms): 221 to 691 s each on 16 vCPUs (AMD EPYC).", "r²SCAN+rVV10 points that relax a cluster, in the DFT code, 2 runs (114 atoms): 275 to 338 s each on 16 vCPUs (AMD EPYC).", "r²SCAN+rVV10 points that relax a cluster (first steps chosen on PET-OMat-S v1.0.0, corrected to them), in the DFT code, 2 runs (114 atoms): 248 to 462 s each on 16 vCPUs (AMD EPYC).", "r²SCAN+rVV10 points that relax a cluster, with the search for lower states, in the DFT code (114 atoms): 1,302 s on 32 vCPUs (AMD EPYC).", "r²SCAN+rVV10 points that relax a cluster, with the search for lower states (first steps chosen on PET-OMat-S v1.0.0, corrected to them), in the DFT code (114 atoms): 3,722 s on 32 vCPUs (Intel Xeon).", "RPBE points that relax a cluster, with the search for lower states, in the DFT code (114 atoms): 702 s on 32 vCPUs (AMD EPYC).", "PBEsol points that relax a cluster, with the search for lower states, in the DFT code (114 atoms): 723 s on 32 vCPUs (AMD EPYC).", "r²SCAN+rVV10 single points of a cluster lifted off its slab, with the search for lower states, in the DFT code, 2 runs (6 atoms): 768 to 782 s each on 8 vCPUs (AMD EPYC).", "RPBE points that relax a cluster, with the search for lower states (first steps chosen on PET-OMat-S v1.0.0, corrected to them), in the DFT code (114 atoms): 657 s on 32 vCPUs (AMD EPYC).", "PBEsol points that relax a cluster, with the search for lower states (first steps chosen on PET-OMat-S v1.0.0, corrected to them), in the DFT code (114 atoms): 615 s on 32 vCPUs (Intel Xeon)."]}